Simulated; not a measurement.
{"series": "Wet etching by water, helped by ethylenediamine, with 3 further water molecules: Ge(GeH₃)–GeH₃, with H or OH on the centre", "what_changes": "the number of OH groups on the centre", "about": "These values are gathered from the members' own records, and the series may have further members that aren't given here. A pair of members is compared in the methods that have both. The methods disagree on it if two put it in opposite orders, each by more than any stated margin, and it's otherwise too close to tell if one is within that margin. Signs are counted likewise. A percentage is null where the mean size is within the margin. Agreement between methods doesn't show that they're right.", "quantities": [{"quantity": "the free-energy barrier at 25 °C, in kJ/mol, as the largest rise from the separate reactants, their complex or an intermediate", "methods_and_checks": ["Each cluster is a free molecule, whose name gives the bond that breaks after a dash, or as atoms 1 and 2 of its SMILES, and one step's rate isn't a film's etch rate. The functionals' values are def2-TZVPD single points by PySCF 2.15.1, in SMD water unless another continuum is named, on B3LYP-D4's structures, which a learned potential proposed, and with B3LYP-D4's vibrations. Any CCSD(T) is Psi4 1.11's DLPNO, with MP2's correction to the basis limit and ωB97M-V's solvation. The separate reactants are the cluster alone, and the etchant with its waters, each at 1 mol/L but for water, which is pure. Every method's barrier is along the path whose top is the lowest found by ωB97M-V, though it may start from a minimum beside that path, and every method's highest free energy is on that same path, which needn't be the lowest by the other methods. These calculations missed their check against measurements. ωB97M-V's barriers are 13 kJ/mol (17%) off on average for molecules in water, and order 49 of 53 clearly different pairs rightly, but its differences are about as far off as the measured ones are large. Against films' etch rates it's 27 kJ/mol (30%) off for Si, Ge and their compounds, and 44 (54%) too low for metals' oxides. It orders only 24 of 35 clear pairs of films rightly, and wrongly makes nitride faster than silica in dilute HF, and Ge slower than Si in H₂O₂.", "Water's own path also runs in such a bath, so a barrier above water's doesn't mean that this etchant slows the step."], "members": [{"member": "GeH₂(GeH₃)–GeH₃", "note": "Direct.", "ωB97M-V": 129.3, "PBE0-D3(BJ)": 120.7, "r²SCAN-D4": 119.8, "LC-ωPBE-D3(BJ)": 130.3, "ωB97M-V in C-PCM": 131.7}, {"member": "Ge(GeH₃)(OH)₂–GeH₃", "note": "Associative.", "ωB97M-V": 92.8, "PBE0-D3(BJ)": 83.2, "r²SCAN-D4": 74.1, "LC-ωPBE-D3(BJ)": 95.0, "ωB97M-V in C-PCM": 83.2}], "agreement": {"margin": 4.0, "all methods": {"on_each_member's_sign": {"agree": 2, "disagree": 0}, "on_each_pair's_order": {"agree": 1, "disagree": 0}}, "PBE0-D3(BJ) against ωB97M-V": {"on_each_member's_sign": {"agree": 2, "disagree": 0}, "on_each_pair's_order": {"agree": 1, "disagree": 0}, "mean_difference": -9.1, "mean_absolute_difference_as_percent_of_the_mean_size": 8.2, "mean_absolute_difference_in_changes_between_members_as_percent_of_their_mean_size": 2.7}, "r²SCAN-D4 against ωB97M-V": {"on_each_member's_sign": {"agree": 2, "disagree": 0}, "on_each_pair's_order": {"agree": 1, "disagree": 0}, "mean_difference": -14.1, "mean_absolute_difference_as_percent_of_the_mean_size": 12.7, "mean_absolute_difference_in_changes_between_members_as_percent_of_their_mean_size": 25.2}, "LC-ωPBE-D3(BJ) against ωB97M-V": {"on_each_member's_sign": {"agree": 2, "disagree": 0}, "on_each_pair's_order": {"agree": 1, "disagree": 0}, "mean_difference": 1.6, "mean_absolute_difference_as_percent_of_the_mean_size": 1.4, "mean_absolute_difference_in_changes_between_members_as_percent_of_their_mean_size": 3.3}, "ωB97M-V in C-PCM against ωB97M-V": {"on_each_member's_sign": {"agree": 2, "disagree": 0}, "on_each_pair's_order": {"agree": 1, "disagree": 0}, "mean_difference": -3.6, "mean_absolute_difference_as_percent_of_the_mean_size": 5.4, "mean_absolute_difference_in_changes_between_members_as_percent_of_their_mean_size": 32.9}}}, {"quantity": "the path's highest free energy above the separate reactants at 25 °C, in kJ/mol", "methods_and_checks": ["Each cluster is a free molecule, whose name gives the bond that breaks after a dash, or as atoms 1 and 2 of its SMILES, and one step's rate isn't a film's etch rate. The functionals' values are def2-TZVPD single points by PySCF 2.15.1, in SMD water unless another continuum is named, on B3LYP-D4's structures, which a learned potential proposed, and with B3LYP-D4's vibrations. Any CCSD(T) is Psi4 1.11's DLPNO, with MP2's correction to the basis limit and ωB97M-V's solvation. The separate reactants are the cluster alone, and the etchant with its waters, each at 1 mol/L but for water, which is pure. Every method's barrier is along the path whose top is the lowest found by ωB97M-V, though it may start from a minimum beside that path, and every method's highest free energy is on that same path, which needn't be the lowest by the other methods. These calculations missed their check against measurements. ωB97M-V's barriers are 13 kJ/mol (17%) off on average for molecules in water, and order 49 of 53 clearly different pairs rightly, but its differences are about as far off as the measured ones are large. Against films' etch rates it's 27 kJ/mol (30%) off for Si, Ge and their compounds, and 44 (54%) too low for metals' oxides. It orders only 24 of 35 clear pairs of films rightly, and wrongly makes nitride faster than silica in dilute HF, and Ge slower than Si in H₂O₂.", "Water's own path also runs in such a bath, so a barrier above water's doesn't mean that this etchant slows the step."], "members": [{"member": "GeH₂(GeH₃)–GeH₃", "ωB97M-V": 129.3, "PBE0-D3(BJ)": 120.7, "r²SCAN-D4": 119.8, "LC-ωPBE-D3(BJ)": 130.3, "ωB97M-V in C-PCM": 131.7}, {"member": "Ge(GeH₃)(OH)₂–GeH₃", "ωB97M-V": 92.8, "PBE0-D3(BJ)": 83.2, "r²SCAN-D4": 74.1, "LC-ωPBE-D3(BJ)": 95.0, "ωB97M-V in C-PCM": 83.2}], "agreement": {"margin": 4.0, "all methods": {"on_each_member's_sign": {"agree": 2, "disagree": 0}, "on_each_pair's_order": {"agree": 1, "disagree": 0}}, "PBE0-D3(BJ) against ωB97M-V": {"on_each_member's_sign": {"agree": 2, "disagree": 0}, "on_each_pair's_order": {"agree": 1, "disagree": 0}, "mean_difference": -9.1, "mean_absolute_difference_as_percent_of_the_mean_size": 8.2, "mean_absolute_difference_in_changes_between_members_as_percent_of_their_mean_size": 2.7}, "r²SCAN-D4 against ωB97M-V": {"on_each_member's_sign": {"agree": 2, "disagree": 0}, "on_each_pair's_order": {"agree": 1, "disagree": 0}, "mean_difference": -14.1, "mean_absolute_difference_as_percent_of_the_mean_size": 12.7, "mean_absolute_difference_in_changes_between_members_as_percent_of_their_mean_size": 25.2}, "LC-ωPBE-D3(BJ) against ωB97M-V": {"on_each_member's_sign": {"agree": 2, "disagree": 0}, "on_each_pair's_order": {"agree": 1, "disagree": 0}, "mean_difference": 1.6, "mean_absolute_difference_as_percent_of_the_mean_size": 1.4, "mean_absolute_difference_in_changes_between_members_as_percent_of_their_mean_size": 3.3}, "ωB97M-V in C-PCM against ωB97M-V": {"on_each_member's_sign": {"agree": 2, "disagree": 0}, "on_each_pair's_order": {"agree": 1, "disagree": 0}, "mean_difference": -3.6, "mean_absolute_difference_as_percent_of_the_mean_size": 5.4, "mean_absolute_difference_in_changes_between_members_as_percent_of_their_mean_size": 32.9}}}]}